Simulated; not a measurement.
{"property": "energy of slip along a plane", "host": "Ti", "host_structure": "hcp", "slip": "slip by 1/3[-1 2 -1 0] on (1 0 -1 0)", "condition": "−3% of normal strain", "series": ["The slip by 1/3[-1 2 -1 0] on (1 0 -1 0) in hcp Ti, by normal strain"], "definition": "It's the generalised stacking-fault energy: the excess over the perfect crystal, for each unit of area, as the crystal above a plane slips on that below. Its highest value is the unstable fault energy, and isn't a dislocation's Peierls barrier. On the straight path the atoms and the cell relax only along the normal. Its second half mirrors its first. On the free path they also relax sideways, at right angles to the vector. No atom relaxes along the vector, and the plane keeps its smallest cell, so a lower route may exist. The strain lies along the normal, with the plane's lattice held. Every functional's energy is at r²SCAN's constant normal stress, and counts the work done against that, which is most of the strain's effect, so their agreement on it says little.", "method": "r²SCAN, with plane waves and PAW, in a leaning periodic cell of 18 atoms with no vacuum, and one slip plane in its 22 Å. The learned potential PET-MAD mapped 121 shifts, up to 1.0 Å to either side of the straight path, in the unstrained neutral crystal. Its lowest route gave the free path's starts. The plane waves faded out smoothly about a cutoff of 360 eV, with Gaussian smearing of 0.2 eV, and energies are taken to zero width. It was relaxed on 16×10×2 k-points, and its energy is on 29×19×4. The DFT code's search for lower electronic states ran on each final structure, and included magnetic ones. PBEsol, RPBE and LDA repeated the highest points as single points on r²SCAN's structures, at 330, 330 and 330 eV. The structures were scaled by 0.989 for PBEsol, 1.011 for RPBE and 0.976 for LDA, which brings the pure host to that functional's own volume. There is no spin–orbit coupling, and no vibration or temperature. Neighbours are listed out to 3.51 Å, or to 1.22 times the nearest one's distance if that is more.", "known_errors": "The energy of slip hasn't been checked against measurements. Cells half as long again moved six curves' tops by 0.3% on average. A search on a wider grid, with about four times the points, found no lower unbroken path for any of 20 curves drawn at random. The effect of strain or of carriers hasn't been checked against measurements.", "doubts": ["Some of these results are doubtful; see the notes after them."], "geometry_r2SCAN": {"vector_in_the_printed_cells_ang": [-2.936, 0.0, 0.0], "its_length_ang": 2.936, "gap_between_the_atomic_planes_ang": 1.701}, "straight_path": {"highest_energy_mJ_per_m2": {"r2SCAN": 385, "PBEsol": 355, "RPBE": 398, "LDA": 306}, "agreement": "The methods agree on the sign. They span 92, or 25% of their mean size.", "its_share_of_the_vector": 0.4, "steepest_slope_r2SCAN_GPa": 5.53, "curve_r2SCAN": {"share_of_the_vector": [0.1, 0.2, 0.3, 0.4, 0.5], "energy_mJ_per_m2": [78.1, 234, 352, 385, 360], "restoring_stress_GPa": [4.6, 5.28, 2.64, -0.49, 0.0], "expansion_along_the_normal_ang": [0.01, 0.06, 0.12, 0.16, 0.18], "largest_moment_muB": [0.0, 0.18, 0.43, 0.34, 0.26], "shortest_distance_across_the_plane_ang": ["Ti–Ti 2.75", "Ti–Ti 2.69", "Ti–Ti 2.64", "Ti–Ti 2.60", "Ti–Ti 2.58"]}, "at_the_highest_point_r2SCAN": {"on_the_coarser_mesh_mJ_per_m2": 384, "nearest_inequivalent_atoms": [{"element": "Ti", "height_ang": -4.19, "neighbours_ang": "2 Ti at 2.813, 2 Ti at 2.836, 2 Ti at 2.856, 4 Ti at 2.879, 2 Ti at 2.936", "moment_muB": -0.07}, {"element": "Ti", "height_ang": -3.32, "neighbours_ang": "2 Ti at 2.779, 4 Ti at 2.879, 2 Ti at 2.900, 2 Ti at 2.924, 2 Ti at 2.936", "moment_muB": -0.03}, {"element": "Ti", "height_ang": -1.79, "neighbours_ang": "1 Ti at 2.596, 2 Ti at 2.779, 2 Ti at 2.813, 4 Ti at 2.921, 2 Ti at 2.936", "moment_muB": 0.28}, {"element": "Ti", "height_ang": -0.79, "neighbours_ang": "1 Ti at 2.596, 6 Ti at 2.922, 2 Ti at 2.936, 2 Ti at 3.043, 2 Ti at 3.314", "moment_muB": -0.34}], "cell_ang": [[2.936, 0.0, 0.0], [0.0, 4.639, 0.0], [0.294, 0.0, 22.353]], "atoms_ang": ["Ti 2.936 3.479 0.843", "Ti 1.468 1.160 1.632", "Ti 1.468 3.479 3.306", "Ti 2.936 1.160 4.125", "Ti 2.936 3.479 5.756", "Ti 1.468 1.160 6.625", "Ti 1.468 3.479 8.155", "Ti 2.936 1.160 9.154", "Ti 1.762 3.479 10.735", "Ti 0.294 1.160 11.733", "Ti 0.294 3.479 13.263", "Ti 1.762 1.160 14.133", "Ti 1.762 3.479 15.764", "Ti 0.294 1.160 16.582", "Ti 0.294 3.479 18.256", "Ti 1.762 1.160 19.045", "Ti 1.762 3.479 20.731", "Ti 0.294 1.160 21.510"]}}, "free_path": {"highest_energy_mJ_per_m2": {"r2SCAN": 378, "PBEsol": 355, "RPBE": 376, "LDA": 319}, "agreement": "The methods agree on the sign. They span 59, or 17% of their mean size.", "its_share_of_the_vector": 0.62, "curve_r2SCAN": {"share_of_the_vector": [0.1, 0.2, 0.3, 0.4, 0.5, 0.6, 0.62, 0.7, 0.8, 0.9], "energy_mJ_per_m2": [78.0, 234, 354, 375, 360, 376, 378, 354, 234, 78.0], "restoring_stress_GPa": [4.58, 5.5, 2.29, -0.46, 0.0, 0.47, 0.12, -2.29, -5.5, -4.58], "expansion_along_the_normal_ang": [0.01, 0.06, 0.1, 0.12, 0.18, 0.12, 0.11, 0.1, 0.06, 0.01], "move_to_the_side_ang": [0.0, -0.01, -0.1, -0.13, -0.02, -0.12, -0.14, -0.1, -0.01, 0.0], "largest_moment_muB": [0.0, 0.0, 0.21, 0.0, 0.23, 0.0, 0.0, 0.21, 0.0, 0.0], "shortest_distance_across_the_plane_ang": ["Ti–Ti 2.75", "Ti–Ti 2.69", "Ti–Ti 2.66", "Ti–Ti 2.62", "Ti–Ti 2.58", "Ti–Ti 2.62", "Ti–Ti 2.63", "Ti–Ti 2.66", "Ti–Ti 2.69", "Ti–Ti 2.75"]}, "at_the_highest_point_r2SCAN": {"on_the_coarser_mesh_mJ_per_m2": 376, "nearest_inequivalent_atoms": [{"element": "Ti", "height_ang": -4.16, "neighbours_ang": "2 Ti at 2.817, 1 Ti at 2.832, 2 Ti at 2.852, 2 Ti at 2.859, 1 Ti at 2.864, 2 Ti at 2.885, 2 Ti at 2.936"}, {"element": "Ti", "height_ang": -3.33, "neighbours_ang": "1 Ti at 2.772, 1 Ti at 2.831, 2 Ti at 2.852, 4 Ti at 2.885, 2 Ti at 2.895, 2 Ti at 2.936"}, {"element": "Ti", "height_ang": -1.76, "neighbours_ang": "1 Ti at 2.628, 1 Ti at 2.772, 2 Ti at 2.817, 1 Ti at 2.831, 2 Ti at 2.844, 2 Ti at 2.936, 2 Ti at 2.947"}, {"element": "Ti", "height_ang": -0.83, "neighbours_ang": "1 Ti at 2.628, 1 Ti at 2.810, 2 Ti at 2.844, 2 Ti at 2.895, 2 Ti at 2.936, 2 Ti at 2.947, 1 Ti at 3.157, 1 Ti at 3.339"}], "cell_ang": [[2.936, 0.0, 0.0], [0.0, 4.639, 0.0], [-0.352, 0.138, 22.31]], "atoms_ang": ["Ti 0.000 3.467 0.863", "Ti 1.468 1.148 1.644", "Ti 1.468 3.460 3.328", "Ti 0.000 1.141 4.128", "Ti 0.000 3.480 5.781", "Ti 1.468 1.140 6.613", "Ti 1.468 3.424 8.184", "Ti 0.000 1.040 9.107", "Ti 1.116 3.711 10.773", "Ti 2.584 1.327 11.695", "Ti 2.584 3.611 13.267", "Ti 1.116 1.271 14.099", "Ti 1.116 3.610 15.751", "Ti 2.584 1.291 16.552", "Ti 2.584 3.603 18.236", "Ti 1.116 1.284 19.017", "Ti 1.116 3.604 20.708", "Ti 2.584 1.285 21.482"]}}, "perfect_crystal_r2SCAN": {"space_group": "P6_3/mmc (194)", "unstrained_cell_to_which_the_indices_refer": {"a_ang": 2.936, "b_ang": 2.936, "c_ang": 4.639, "alpha": 90.0, "beta": 90.0, "gamma": 120.0}, "bulk_modulus_at_fixed_shape_and_sites_GPa": 117, "stress_xx_yy_zz_GPa_tension_positive": [-3.0, -2.3, -6.0], "atoms": [{"element": "Ti", "neighbours_ang": "4 Ti at 2.849, 4 Ti at 2.870, 2 Ti at 2.877, 2 Ti at 2.936"}]}, "notes_on_the_results": {"doubts": ["r²SCAN gave atoms moments of up to 0.43 μB, though the host isn't a magnet. It tends to overstate metals' magnetism."]}, "run_times": ["r²SCAN relaxation of the perfect crystal, in the DFT code (2 atoms): 17 s on 8 vCPUs (AMD EPYC).", "a search of paths of slip on the learned potential PET-MAD (10 atoms): 23 s on 16 vCPUs (AMD EPYC).", "r²SCAN single points of the perfect crystal, in the DFT code, in which at least one calculation stopped for want of memory (18 atoms): 1,090 s on 8 vCPUs (AMD EPYC).", "r²SCAN relaxations and single points along a slip, in the DFT code (18 atoms): 3,933 s on 16 vCPUs (AMD EPYC).", "r²SCAN relaxations and single points along a slip, in the DFT code, in which at least one calculation stopped for want of memory, 3 runs (18 atoms): 996 to 13,291 s each on 16 vCPUs (Intel Xeon, Intel Xeon 6975P-C).", "PBEsol search for the perfect crystal's volume, in the DFT code (2 atoms): 5 s on 8 vCPUs (AMD EPYC).", "PBEsol single points on r²SCAN's structures, in the DFT code (18 atoms): 877 s on 16 vCPUs (Intel Xeon).", "RPBE search for the perfect crystal's volume, in the DFT code (2 atoms): 7 s on 8 vCPUs (AMD EPYC).", "RPBE single points on r²SCAN's structures, in the DFT code (18 atoms): 729 s on 32 vCPUs (AMD EPYC 9755).", "LDA search for the perfect crystal's volume, in the DFT code (2 atoms): 5 s on 8 vCPUs (AMD EPYC).", "LDA single points on r²SCAN's structures, in the DFT code (18 atoms): 402 s on 16 vCPUs (AMD EPYC)."]}